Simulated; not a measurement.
{"formula": "Ba3P3N7", "space_group": "P2/c", "property": "orbital make-up of the electronic states", "method": {"name": "r²SCAN, with Löwdin's projections of the states", "program": "our DFT code", "known_error": "In our tests on 61 crystals, our DFT code and VASP agreed within 0.05 eV on a centre and 1 point on a share nine times in ten, but another choice of orbitals often changes a share by 10 to 60% of itself, and typically moves a centre by 0.1 eV, or by 0.3 for an early metal's d and 0.7 for a metal's p."}, "notes": ["Our DFT code projects the states on free atoms' orbitals, made orthogonal by Löwdin's method, and our own script averages over energy, so counts and shares are approximate.", "A shell's centre is the mean energy of the middle 80% of its filled states, over all its element's atoms, and its marks are the means around their 10% and 90% points. Its count includes its share of the bonds, so a formally empty shell has one too.", "What a shell has below the lowest energy that is counted, as in the 2s bands of N, O and F, is left out, so its count can be short.", "Energies are from the valence-band top, and states are counted down to −12 eV, or −17 for Ba 5p. A shell may have gaps between its marks, so its centre is a mean and needn't be a level. Weight in a distant band can pull a mark far out, and the centre too.", "The shares of the highest filled and the lowest empty state are means over any states that are degenerate with them. Those within 0.3 eV can differ, since a flatter band nearby can outweigh that state.", "The rest of the states lies in shells that aren't named, such as most elements' outer s, or in no orbital, as between the atoms. Most metals' empty p shells aren't projected on, so their neighbours' counts and shares take in part of that weight.", "The empty d shell of Ba is projected on for the shares, and not for the counts.", "The d shell of Ba is wide enough to take in part of the neighbours' states, so its weight in the filled states can be too high.", "These states are calculated without spin–orbit coupling, which would split Ba 5p.", "The remaining notes are on the crystal's structure and ground state.", "The gap in r²SCAN is typically 20 to 30% too narrow, by our tests."], "values": {"filled_shells": {"Ba 5p": {"electrons_per_atom": 5.9, "centre_eV": -11.98, "lower_mark_eV": -12.5, "upper_mark_eV": -10.9}, "P 3p": {"electrons_per_atom": 1.4, "centre_eV": -6.43, "lower_mark_eV": -9.7, "upper_mark_eV": -2.5}, "N 2p": {"electrons_per_atom": 4.5, "centre_eV": -2.87, "lower_mark_eV": -7.7, "upper_mark_eV": -0.7}}, "shares_within_0.3_eV_of_the_valence_band_top_percent": {"N 2p": 89, "Ba 5d": 5, "P 3p": 1, "the rest": 5}, "shares_within_0.3_eV_of_the_conduction_band_bottom_percent": {"Ba 5d": 79, "N 2p": 6, "P 3p": 3, "the rest": 12}, "shares_of_the_highest_filled_state_percent": {"N 2p": 92, "Ba 5d": 3, "P 3p": 1, "the rest": 4}, "shares_of_the_lowest_empty_state_percent": {"Ba 5d": 80, "N 2p": 4, "P 3p": 3, "the rest": 13}}, "structure": {"cell": {"a": 7.162, "b": 7.83, "c": 7.214, "beta": 104.29}, "sites": [["Ba", "2e", 0, 0.0386, 0.25], ["Ba", "4g", 0.2387, 0.394, 0.9589], ["P", "2f", 0.5, 0.1202, 0.25], ["P", "4g", 0.3332, 0.2017, 0.577], ["N", "2f", 0.5, 0.7082, 0.25], ["N", "4g", 0.1244, 0.2772, 0.5696], ["N", "4g", 0.3342, 0.0075, 0.1059], ["N", "4g", 0.3899, 0.2509, 0.3693]], "relaxed_in": "r²SCAN", "starting_structure": "a guess, made by putting other elements into another crystal's structure, and relaxing or resizing it with learned potentials"}, "ground_state": {"method": "r²SCAN", "program": "our DFT code", "energy_above_hull_meV_per_atom": 0, "magnetic_order": "none"}, "notes_on_the_results": {"notes": ["The highest energy at which Ba 5p holds most of the states is −11.47 eV, and the next band begins 0.70 eV above that."]}, "run_times": {"this_property": ["Our DFT code, r²SCAN single point with density of states, 2 runs (26 atoms, 4×4×4 k-mesh, 448-point k-mesh for the density of states): 52 to 56 s each on 16 vCPUs (AMD EPYC).", "Of these, the runs added for the analysis of the shells (methods run: r²SCAN) used 15 vCPU-minutes.", "Of these, the runs added for the analysis of the band edges (methods run: r²SCAN) used 14 vCPU-minutes.", "A calculation may also rest on runs that weren't added for it."]}}